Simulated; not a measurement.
{"capacitor": "A film of wurtzite Al₀.₆₇Sc₀.₃₃N (0001), 8 cation planes thick, at the polar bulk's lattice, between Pd(111) electrodes", "model": "It's a periodic stack at 0 K, which starts as one domain with abrupt, coherent interfaces, though the search may move their outermost anions. One slab of the electrode joins the film's top to the next image's bottom, which shorts the capacitor. The cell's area is 27.6 Å², each plane has 3 of the film's cations, and the electrodes are strained onto it. The alloy is one ordered arrangement, with the same composition in every layer, and its rarer cations in zigzag chains of neighbours across the film, so its gap can differ from a random alloy's. Unless a change is named, the film starts stoichiometric, in whole bilayers. Polarisation is counted from the flat, layered form's, so it points to the metal-polar face.", "method": "Plane-wave PAW DFT in VASP 6.6.1 at 520 eV, with 6 irreducible k-points, Gaussian smearing of 0.15 eV and no spin. For each face the learned potential PET-MAD proposed structures, from a basin-hopping search of the registry and the outermost atoms' places, at one orientation of the electrode. Where it found several low ones, they were ranked by three DFT steps each, in a film of 6 cation planes whose middle was held as in the bulk. The whole stack's atoms and its third cell vector were then relaxed in r²SCAN+rVV10, with PET-MAD proposing the steps. Every other method is a single point on that structure. A barrier is the distance from the Fermi level to the film's band edge, extrapolated to its outermost cations along the straight line of the electrostatic potential at its middle's atoms, whose slope is the field. In a polar (001) fluorite that line is fitted with a tail from each face, which falls to 31% a plane, so its field is the one that the middle would have without the faces' distortions. r²SCAN+rVV10's edges are those of a crystal that repeats the film's middle, on a Γ-centred mesh and without spin–orbit coupling. Each other method's edges are those, moved by its difference from r²SCAN+rVV10 in the bulk. r²SCAN+rVV10, PBEsol, LDA and RPBE, whose gaps are too small, are each self-consistent in the whole stack, as is TASK, whose gap is wider. The values with HSE06's edges keep r²SCAN+rVV10's potential and Fermi level in the stack. Here HSE06 is also self-consistent in the whole stack, electrode included, on a coarser mesh of 2 irreducible k-points. Its difference from r²SCAN+rVV10 on that mesh is added to r²SCAN+rVV10's values on the usual one. A hybrid isn't reliable in metals, so neither HSE06 value is a reference for the other. As a second code, Quantum ESPRESSO 7.5 repeats PBEsol on the same structure and k-points, with PseudoDojo's norm-conserving pseudopotentials at 84 Ry.", "known_errors": "These ideal interfaces miss our marks against measured ones, which are rough, oxidised and full of defects. Our 52 barriers with HSE06's edges are a mean of 0.6 eV (28%) off, counting three that we couldn't calculate as wholly wrong, and their changes between electrodes 0.47 eV (94%), with 71% of signs right. In GaN the Fermi level always came out too near the valence band, by up to 1.2 eV. In our own tests, HSE06 in the whole stack differed from its edges alone by a mean of 0.15 eV, and by up to 0.7 (25%). An electrode twice as thick moved two stacks' barriers by up to 0.07 eV (3%), and Quantum ESPRESSO matched VASP's PBEsol barriers to a mean of 0.01 eV (under 1%). Faces of nearly the same energy can have very different barriers, and the search can miss a lower one. Between HfO₂, Hf₀.₅Zr₀.₅O₂ and ZrO₂ on one electrode, beyond the usual shift between those films, 30% of the barriers differed by over 0.25 eV (14% of their mean), and the worst by 2.5 eV, which can reverse the change on switching. So such a difference may come from the face that was found, and not from the film or electrode.", "numerical_checks": "The relaxation took 3 DFT points, and left a largest force of 0.020 eV/Å. A single point with spin ended with moments of up to 0.42 µB, on Pd, and an energy 0.123 eV a cell lower. A finer k-mesh moves PBEsol's barriers by up to 0.008 eV (0.3% of its gap), and the voltage across the film from -0.239 to -0.246 V (by 3%). Spin moves r²SCAN+rVV10's barriers by up to 0.019 eV (0.6% of its gap), and the voltage across the film from -0.270 to -0.274 V (by 1%).", "the_film's_bulk": {"lattice": "stress-free", "atoms_in_its_cell": 12, "that_cell's_r²SCAN+rVV10_edges_A": [5.636, 5.657, 4.96], "angles_deg": [90.0, 90.0, 119.9], "gaps_eV": {"r²SCAN+rVV10": 3.28, "PBEsol": 2.8, "LDA": 2.75, "RPBE": 2.94, "TASK": 3.93, "HSE06": 4.2}, "the_polar_phase's_r²SCAN+rVV10_polarisation_across_the_film_uC_per_cm2": 106.3, "its_PBEsol_optical_permittivity": 5.7}, "the_electrodes": {"crystal": "fcc Pd", "face": "Pd(111)", "r²SCAN+rVV10_bulk_a_b_c_A": [3.899, 3.899, 3.899], "principal_strains_to_fit_the_film_percent": [2.7, 2.2], "atomic_planes": 5, "atoms_in_its_first_plane": {"Pd": 4}}, "outcome_polarised_upwards": "It stays polar, with 98% of the bulk's polarisation across its middle.", "barriers_at_the_bottom_and_top_eV": {"HSE06's edges on r²SCAN+rVV10's line-up": {"for_electrons": [2.37, 2.1], "for_holes": [1.77, 2.04]}, "r²SCAN+rVV10": {"for_electrons": [2.03, 1.76], "for_holes": [1.19, 1.46]}, "PBEsol": {"for_electrons": [1.71, 1.47], "for_holes": [1.03, 1.27]}, "LDA": {"for_electrons": [1.68, 1.43], "for_holes": [1.02, 1.26]}, "RPBE": {"for_electrons": [1.81, 1.56], "for_holes": [1.07, 1.32]}, "TASK": {"for_electrons": [2.54, 2.22], "for_holes": [1.33, 1.65]}, "HSE06 in the whole stack": {"for_electrons": [2.56, 2.27], "for_holes": [1.58, 1.87]}, "PBEsol in Quantum ESPRESSO": {"for_electrons": [1.72, 1.48], "for_holes": [1.03, 1.27]}}, "upward_field_in_the_film_MV_per_cm": {"r²SCAN+rVV10": -1.6, "PBEsol": -1.4, "LDA": -1.4, "RPBE": -1.4, "TASK": -1.8, "HSE06 in the whole stack": -1.6, "PBEsol in Quantum ESPRESSO": -1.4}, "barriers_on_the_coarser_mesh_eV": {"r²SCAN+rVV10": {"for_electrons": [2.04, 1.81], "for_holes": [1.19, 1.42]}, "HSE06": {"for_electrons": [2.56, 2.32], "for_holes": [1.58, 1.82]}}, "run_times": ["search for an interface's structure with the learned potential PET-MAD, 2 runs (44 atoms): 327 to 352 s each on 32 vCPUs (AMD EPYC).", "first relaxation of a capacitor with the learned potential PET-MAD, 4 runs (56 to 68 atoms): 12 to 17 s each on 8 vCPUs (AMD EPYC).", "PBEsol single points of a capacitor, and of a crystal that repeats its film's middle, in Quantum ESPRESSO (68 atoms): 830 s on 32 vCPUs (AMD EPYC)."]}